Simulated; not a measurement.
{"material": "Cmcm ScGe(001) on R-3 CaSnF₆(01-12)", "family": "metals on semiconductors and insulators", "design": {"substrate": "CaSnF6", "film": "ScGe", "fit": 1}, "method": "One abrupt interface between two stoichiometric slabs in vacuum, at 0 K, with the film strained to the substrate. Indices are on the axes of each space group's standard setting. Each crystal was relaxed beforehand in r²SCAN+rVV10 in VASP. The learned potential PET-MAD ranked its faces and endings, and with D3 chose the arrangement, and but for magnetic metals and some other magnets set the film's thinning and inner displacements and each slab's far face, which DFT holds as they are. r²SCAN+rVV10 in our DFT code (PAW, 480 eV, dipole correction) relaxed up to 6 Å on each side of the interface, and the same atoms of each slab alone, for up to three pairs of endings. The values are those of the pair with the highest work of separation less the cost of its two cuts, which is the potential's less what the bare slabs gain in DFT. Band edges are those of the unstrained bulk crystals in HSE06, plus any spin–orbit shift from r²SCAN in VASP, lined up by the atoms' potentials in each slab's middle, and followed to the interface along any field there.", "check_against_measurements": {"summary": "The barriers were compared with published measurements on 249 pairs, whatever face was measured and with a pair's two barriers related by its measured gap, and were 0.45 eV off for electrons and 0.53 for holes (root mean square), with the largest misses on wide gaps. Their differences between two substrates under one metal beat predicting none, though for electrons only narrowly without the gaps of over 5 eV, but those between two metals on one substrate didn't: they were 0.44 eV off against 0.38, though 70% of those measured at 0.2 eV or more had the right sign. The works were compared with those of 62 pairs, mostly from liquid drops on ceramics or glass and then raised by 28% (the median by which the solid metals' calculated surface energies exceed their liquids' measured surface tensions), and were 0.76 J/m² too high on average, most of all on nitrides, SiC and diamond, and their differences were worse than predicting none (1.04 against 0.54 J/m²). The dipole is unchecked. Where two metals' barriers were calculated to differ by 0.65 eV or more, the measured difference was typically a third of that, so a ranking of metals is the calculation's, and may not hold in real contacts. The 25 electron barriers that were calculated at 0.6 eV or less, with 1.5 eV or more for holes, were 0.5 eV too low on average. About a fifth of the library was added after this comparison: most of its magnets, ordered alloys and semimetals, every crystal of over 24 atoms, and those with Pr, Nd or a noble gas. Eleven electron barriers with those metals, seven of them Cr's, were then 0.77 eV off, or 0.43 without Cr on BN, which was 2.2 eV too low. Three more were stopped unfinished.", "properties": {"electron barrier": {"bar": "missed, with an error in a change of substrate of 0.63 eV, against a bar of 0.40 and 1.31 for predicting no change", "least_change_taken_as_resolved": "0.65 eV"}, "hole barrier": {"bar": "missed, with an error in a change of substrate of 0.80 eV, against a bar of 0.40 and 1.71 for predicting no change", "least_change_taken_as_resolved": "0.8 eV"}}, "failed": {"a barrier's change between two metals on one substrate": "an error of 0.44 eV, against a bar of 0.40 and 0.38 for predicting no change", "work of separation": "an error in a change of 1.04 J/m², against a bar of 0.45 and 0.54 for predicting no change"}}, "warnings": ["Nothing tests whether the two crystals would react, or whether this interface could be grown. Other faces, endings or oxygen contents can give very different values."], "caution": "Some of these results are doubtful; see the notes after them.", "substrate": {"formula": "CaSnF6", "space_group": "R-3", "lattice_lengths_A": [5.176, 5.176, 15.222], "face": "(01-12)", "cells_in_the_ending": 1, "outer_planes_before_relaxing": "F, F₂ at 1.2 Å, CaSn at 1.8 Å, F₂ at 2.4 Å", "hse06_gap_eV": 7.97, "r2scan_rvv10_gap_without_spin_orbit_coupling_eV": 6.47, "spin_orbit_coupling_included": true, "bare_ionisation_energy_eV": 11.69, "bare_electron_affinity_eV": 3.72}, "film": {"formula": "ScGe", "space_group": "Cmcm", "lattice_lengths_A": [4.009, 10.064, 3.758], "face": "(001)", "cells_in_the_ending": 1, "outer_planes_before_relaxing": "ScGe, ScGe at 1.9 Å", "note": "The lattice lengths are the unstrained crystal's, and the bare levels the strained film's.", "bare_work_function_eV": 3.71}, "fit": "3 cells of ScGe(001) on 2 of CaSnF₆(01-12), with [310] along [20-2-1], in 61.0 Å² and 122 atoms; the film is strained by +2.9% and −2.1% in the plane and +0.7% along its normal", "values": {"electron_barrier_eV": 0.52, "hole_barrier_eV": 7.45, "work_of_separation_J_per_m2": 1.6, "shortest_distance_across_A": 1.98, "interface_dipole_eV": -0.53}, "standard_errors": {}, "definitions": {"electron_barrier_eV": "The substrate's conduction edge less the Fermi level.", "hole_barrier_eV": "The Fermi level less the substrate's valence edge.", "work_of_separation_J_per_m2": "The energy to part the interface into two relaxed slabs, with the film still strained.", "shortest_distance_across_A": "The shortest distance between an atom of the substrate and one of the film.", "interface_dipole_eV": "How far joining raises the film's levels against the substrate's, from where a common vacuum level puts them."}, "search": ["the learned potential PET-MAD, with D3's dispersion, relaxed 32 placings, and has a work of separation of 1.94 J/m² for this one", "CaSnF₆ ends, before relaxing and in one cell of its face, in F, F₂ at 1.2 Å, CaSn at 1.8 Å, F₂ at 2.4 Å", "ScGe ends, before relaxing and in one cell of its face, in ScGe, ScGe at 1.9 Å"], "other_endings": [], "bonding": "shortest distance across 1.98 Å (Sc–F, the film's atom first); contacts within 1.17 times their covalent radii and 0.7 Å of both atoms' shortest: Sc–F 13.1 per nm² at 1.98–2.39 Å, Ge–Ca 1.6 per nm² at 3.40 Å", "structure": {"cell_A": [[5.176, 5.889, 0.0], [-5.176, 5.889, 0.0], [0.0, 0.0, 46.08]], "symbols": "F F F Ca Sn F F F F F F Ca Sn F F F F F F Ca Sn F F F F F F Ca Sn F F F F F F Ca Sn F F F F F F Ca Sn F F F F F F Ca Sn F F F F F F Ca Sn F F F F F F Ca Sn F F F F F F Ca Sn F F F Sc Ge Sc Ge Sc Ge Sc Ge Sc Ge Sc Ge Sc Ge Sc Ge Sc Ge Sc Ge Sc Ge Sc Ge Sc Ge Sc Ge Sc Ge Sc Ge Sc Ge Sc Ge Sc Ge Sc Ge Sc Ge", "substrate_atoms": 80, "positions_from_the_learned_potential_A": [[-1.66, 5.85, 7.03], [1.76, 3.86, 8.14], [-4.14, 6.58, 8.21], [0.06, 2.58, 8.83], [2.65, 5.56, 8.71], [-0.99, 10.34, 9.33], [-1.74, 7.27, 9.37], [1.89, 5.27, 10.52], [0.81, 2.3, 10.88], [-0.8, 6.19, 12.06], [-1.59, 8.91, 12.07], [2.59, 4.95, 12.66], [0.0, 2.01, 12.66], [-3.58, 6.89, 13.25], [0.8, 3.71, 13.25], [-0.79, 7.59, 14.44], [3.38, 4.59, 14.73], [1.79, 2.58, 15.92], [0.99, 5.29, 15.93], [0.0, 1.34, 16.52], [2.59, 4.28, 16.52], [-0.99, 9.16, 17.11], [-1.79, 5.99, 17.11], [1.79, 3.98, 18.3], [0.79, 0.97, 18.6], [-0.8, 10.74, 19.79], [-1.6, 7.57, 19.79], [2.59, 3.61, 20.38], [0.0, 0.67, 20.38], [1.59, 5.56, 20.97], [0.89, 2.26, 21.13], [-0.88, 6.32, 22.13], [-1.9, 9.24, 22.62], [-2.73, 6.67, 24.09], [0.72, 4.32, 23.44], [-4.57, 5.54, 23.67], [2.18, 3.15, 24.37], [-0.78, 7.9, 25.49], [4.25, 5.38, 25.29], [3.29, 3.91, 27.35], [3.51, 5.85, 7.03], [1.76, 9.75, 8.14], [1.03, 6.58, 8.21], [0.06, 8.47, 8.83], [-2.53, 5.56, 8.71], [-0.99, 4.45, 9.33], [3.44, 7.27, 9.37], [-3.29, 5.27, 10.52], [0.81, 8.19, 10.88], [4.38, 6.19, 12.06], [-1.59, 3.02, 12.07], [-2.59, 4.95, 12.66], [0.0, 7.9, 12.66], [1.6, 6.89, 13.25], [0.8, 9.6, 13.25], [-0.79, 1.7, 14.44], [-1.79, 4.59, 14.73], [1.79, 8.46, 15.92], [-4.18, 5.29, 15.93], [0.0, 7.23, 16.52], [-2.59, 4.28, 16.52], [-0.99, 3.27, 17.11], [3.39, 5.99, 17.11], [-3.38, 3.98, 18.3], [0.79, 6.86, 18.6], [-0.8, 4.85, 19.79], [3.58, 7.57, 19.79], [-2.59, 3.61, 20.38], [0.0, 6.56, 20.38], [-3.74, 5.44, 21.3], [0.82, 8.24, 21.07], [4.29, 6.24, 22.14], [-1.87, 3.27, 22.53], [1.93, 6.85, 23.96], [1.48, 9.47, 24.41], [-0.36, 6.09, 24.23], [-2.06, 2.47, 24.31], [-0.2, 1.82, 24.17], [-1.27, 4.14, 25.31], [3.31, 7.78, 26.25], [-0.99, 7.79, 38.89], [1.05, 1.9, 39.05], [1.8, 3.86, 37.11], [-0.52, 9.75, 37.05], [-0.99, 7.79, 35.15], [1.38, 1.9, 35.16], [1.9, 3.87, 33.28], [-0.45, 9.74, 33.28], [-0.97, 7.79, 31.39], [1.38, 1.94, 31.37], [1.9, 3.88, 29.27], [-0.26, 9.79, 29.61], [-0.84, 7.97, 27.45], [1.15, 1.81, 27.53], [-0.99, 3.86, 38.89], [1.05, 9.75, 39.05], [-3.38, 5.83, 37.11], [-0.52, 5.83, 37.05], [-0.99, 3.86, 35.15], [1.38, 9.76, 35.16], [-3.28, 5.83, 33.28], [-0.45, 5.82, 33.28], [-0.95, 3.85, 31.4], [1.42, 9.75, 31.42], [-3.29, 5.87, 29.48], [-0.48, 5.81, 29.45], [-0.93, 3.74, 27.43], [1.29, 9.82, 27.63], [4.19, 5.83, 38.89], [1.05, 5.83, 39.05], [1.8, 7.79, 37.11], [-0.52, 1.9, 37.05], [4.19, 5.82, 35.15], [1.38, 5.83, 35.16], [1.9, 7.8, 33.28], [-0.45, 1.89, 33.28], [4.19, 5.83, 31.42], [1.37, 5.8, 31.35], [1.85, 7.74, 29.42], [-0.47, 1.86, 29.47], [4.23, 5.8, 27.23], [1.0, 5.84, 27.47]], "relaxed_positions_A": [[-1.66, 5.85, 7.03], [1.76, 3.86, 8.14], [-4.14, 6.58, 8.21], [0.06, 2.58, 8.83], [2.65, 5.56, 8.71], [-0.99, 10.34, 9.33], [-1.74, 7.27, 9.37], [1.89, 5.27, 10.52], [0.81, 2.3, 10.88], [-0.8, 6.19, 12.06], [-1.59, 8.91, 12.07], [2.59, 4.95, 12.66], [0.0, 2.01, 12.66], [-3.58, 6.89, 13.25], [0.8, 3.71, 13.25], [-0.79, 7.59, 14.44], [3.38, 4.59, 14.73], [1.79, 2.58, 15.92], [0.99, 5.29, 15.93], [0.0, 1.34, 16.52], [2.59, 4.28, 16.52], [-0.99, 9.16, 17.11], [-1.79, 5.99, 17.11], [1.79, 3.98, 18.3], [0.79, 0.97, 18.6], [-0.8, 10.74, 19.79], [-1.6, 7.57, 19.79], [2.59, 3.61, 20.38], [0.0, 0.67, 20.38], [1.62, 5.58, 20.89], [0.83, 2.32, 21.02], [-0.85, 6.33, 22.12], [-2.01, 9.22, 22.55], [-2.72, 6.72, 24.02], [0.69, 4.38, 23.42], [-4.6, 5.63, 23.88], [2.15, 3.22, 24.39], [-0.85, 7.97, 25.46], [4.08, 5.44, 25.3], [3.25, 3.92, 27.43], [3.51, 5.85, 7.03], [1.76, 9.75, 8.14], [1.03, 6.58, 8.21], [0.06, 8.47, 8.83], [-2.53, 5.56, 8.71], [-0.99, 4.45, 9.33], [3.44, 7.27, 9.37], [-3.29, 5.27, 10.52], [0.81, 8.19, 10.88], [4.38, 6.19, 12.06], [-1.59, 3.02, 12.07], [-2.59, 4.95, 12.66], [0.0, 7.9, 12.66], [1.6, 6.89, 13.25], [0.8, 9.6, 13.25], [-0.79, 1.7, 14.44], [-1.79, 4.59, 14.73], [1.79, 8.46, 15.92], [-4.18, 5.29, 15.93], [0.0, 7.23, 16.52], [-2.59, 4.28, 16.52], [-0.99, 3.27, 17.11], [3.39, 5.99, 17.11], [-3.38, 3.98, 18.3], [0.79, 6.86, 18.6], [-0.8, 4.85, 19.79], [3.58, 7.57, 19.79], [-2.59, 3.61, 20.38], [0.0, 6.56, 20.38], [-3.66, 5.49, 21.13], [0.8, 8.27, 20.98], [4.38, 6.18, 22.14], [-1.84, 3.21, 22.45], [1.87, 6.88, 23.9], [1.43, 9.5, 24.21], [-0.38, 6.14, 24.28], [-2.1, 2.5, 24.28], [-0.19, 1.89, 24.12], [-1.34, 4.2, 25.27], [3.31, 7.83, 26.23], [-0.92, 7.8, 38.86], [1.12, 1.91, 39.02], [1.87, 3.88, 37.08], [-0.45, 9.77, 37.02], [-0.92, 7.8, 35.11], [1.45, 1.92, 35.13], [1.97, 3.88, 33.25], [-0.38, 9.76, 33.25], [-0.92, 7.79, 31.35], [1.46, 1.96, 31.32], [1.89, 3.89, 29.2], [-0.2, 9.8, 29.58], [-0.89, 7.97, 27.44], [1.11, 1.79, 27.44], [-0.92, 3.88, 38.86], [1.12, 9.77, 39.02], [-3.31, 5.84, 37.08], [-0.45, 5.84, 37.02], [-0.92, 3.88, 35.11], [1.45, 9.77, 35.13], [-3.21, 5.85, 33.25], [-0.38, 5.83, 33.25], [-0.87, 3.87, 31.36], [1.47, 9.77, 31.38], [-3.27, 5.9, 29.42], [-0.49, 5.82, 29.37], [-1.0, 3.77, 27.37], [1.25, 9.85, 27.55], [4.26, 5.84, 38.86], [1.12, 5.84, 39.02], [1.87, 7.8, 37.08], [-0.45, 1.92, 37.02], [4.26, 5.84, 35.11], [1.45, 5.84, 35.13], [1.97, 7.81, 33.25], [-0.38, 1.91, 33.25], [4.24, 5.86, 31.37], [1.44, 5.81, 31.29], [1.88, 7.74, 29.37], [-0.46, 1.87, 29.38], [4.14, 5.83, 27.26], [0.97, 5.88, 27.39]], "largest_force_eV_per_A": 0.025}, "notes_on_the_results": {"known_limit": "An outer plane is only partly filled on CaSnF₆(01-12) (which keeps F of a plane of F₂). Such a face's bare levels may be far from a real surface's, and so may the line-up where the crystals hardly bond. The crystals have begun to react or mix, which the values include, where atoms have lost at least half of their shortest bonds to their own crystal and are bonded to the other: 3 F of CaSnF₆ (from Sn to Sc). Against measurements of liquid metals on crystals with a gap, this method's works of separation did worse than predicting no change. They are those of ideal, clean faces, and can be many times the measured ones, above all on diamond, SiC and nitrides. Our DFT code often warns that a k-mesh, which is shifted off Γ, lacks the crystal's symmetry. For 107 bulk crystals with that warning, the HSE06 gaps were within 0.1 eV of VASP's. Its effect on the slabs is untested.", "warnings": ["The joined cell has rearranged, moving an atom of F in CaSnF₆ by 2.4 Å, and another search could end elsewhere."]}, "run_times": ["structure search with the learned potential PET-MAD and D3 (122 atoms): 263 s on 16 vCPUs (AMD EPYC).", "r²SCAN+rVV10 potentials and edges of a bulk crystal in our DFT code (8 atoms): 6 s on 16 vCPUs (AMD EPYC).", "HSE06 band edges of a bulk crystal in our DFT code (8 atoms): 7 s on 16 vCPUs (AMD EPYC).", "r²SCAN+rVV10 relaxation of a slab in our DFT code, 3 runs (42 to 122 atoms): 21 to 235 s each on 16 vCPUs (AMD EPYC, Intel Xeon).", "r²SCAN+rVV10 single point of a slab in our DFT code, 3 runs (42 to 122 atoms): 21 to 187 s each on 16 vCPUs (AMD EPYC, Intel Xeon)."]}